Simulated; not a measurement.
{"title": "Ordered monolayers of R–SO₃H (R = dodecyl) on bare MgO(100)", "method": "Plane-wave PAW DFT in VASP 6.6.1, at 0 K with no vibrations. rev-vdW-DF2 relaxed the structures, and r²SCAN+rVV10, optB88-vdW and BEEF-vdW are single points on those. The three vdW-DFs use VASP's recommended PAW datasets at 500 eV, and r²SCAN+rVV10 harder ones at 600 eV. The single points have real-space projectors, a dipole correction and on a metal a finer mesh of k-points than the relaxations. Smearing is Gaussian, of 0.15 eV on a metal and otherwise 0.03, and energies are extrapolated to none. At each density, rigid molecules with extended chains were packed from random starts, the learned potential PET-MAD-S with D3 relaxed and varied the best of those, and DFT relaxed the lowest few. The free molecule is the lowest of up to four conformers, with its chain extended. A second search on the potential began from the lowest arrangements of the heads and their protons that it had found with ethyl tails.", "known_errors": "This kind of calculation missed our marks against measured monolayers, each of which was compared at its measured density, or else at the one with the lowest energy per molecule. For 33 layers the change of work function was off by 0.5 to 0.6 eV (69 to 87%, by the functional), mostly too negative, which is about as poor as guessing one value. Only 8 of those were measured from a clean face, and there rev-vdW-DF2 was off by 0.4 eV (56%). The tilts of 22 were off by 23° (109%), mostly too large. The thicknesses of 13 were off by 18%, and the densities of 18 by 19%, both mostly too small. The energies are unchecked. A second, harder search of 55 random layers found a packing over 0.1 eV lower for 3 of them, by up to 0.3 eV (16%). It moved their changes of work function, which depend strongly on the packing, by about 0.14 eV (12%) on average, and by up to 1.6 eV. Finer k-points moved 16 layers' energies by at most 0.02 eV (0.3% on average). The layer is a perfect crystal with at most three molecules in its cell, on a flat face. So small a cell can space the heads unevenly, which overstates a layer's crowding. A real layer has disordered chains, domains and pinholes, and may rebuild the face, as thiolates do on Cu, Ag and Au by binding adatoms. The search started from the stated form of the head, with acidic protons free to move, so another form may be lower. No barrier to forming the layer, or to its falling apart, was calculated. The energies leave out the entropy that a gas loses on binding, and any solvent, so they don't by themselves say which density forms. ", "face": {"name": "bare MgO(100)", "made": "The slab was cut from the bulk crystal, with 3 planes, of which the lowest is held. Its back is bare and relaxed. It keeps the lattice constants of r²SCAN+rVV10, and was relaxed again in each layer's own cell."}, "molecule": {"formula": "C₁₂H₂₆O₃S", "smiles": "OS(=O)(=O)CCCCCCCCCCCC", "R": "dodecyl"}, "equation": "R–SO₃H → RSO₃* + H*", "notation": "* marks what is on the face, and a negative energy is downhill from the clean face and the gas. The H* is on one of the face's anions. A tilt is from the face's normal, and the thickness runs from the clean face's highest atom to each molecule's highest, both other than H, and is averaged over the cell's molecules. The change of work function is that of the vacuum level over the face, against that under the slab. It leaves out band bending.", "layers": [{"molecules_per_nm²": 4.55, "area_per_molecule_Å²": 22.0, "molecules_in_the_cell": 2, "k_points": "3×3", "energy_of_the_equation_per_molecule_eV": {"rev-vdW-DF2": -2.89, "r²SCAN+rVV10": -3.21, "optB88-vdW": -3.49, "BEEF-vdW": -2.35}, "energy_per_area_in_rev-vdW-DF2_eV_per_nm²": -13.1, "tilt_of_each_tail_degrees": [39, 39], "thickness_Å": 15.1, "gauche_bonds_within_the_cell's_tails": 0, "each_molecule's_bonds_to_the_face_Å": ["O–Mg 2.04, O–Mg 2.07", "O–Mg 2.03, O–Mg 2.06"], "packings_relaxed_with_the_potential": 476, "DFT's_other_packings_above_it_eV_per_molecule": [0.04, 0.23]}, {"molecules_per_nm²": 3.79, "area_per_molecule_Å²": 26.4, "molecules_in_the_cell": 1, "k_points": "3×4", "energy_of_the_equation_per_molecule_eV": {"rev-vdW-DF2": -2.63, "r²SCAN+rVV10": -2.93, "optB88-vdW": -3.2, "BEEF-vdW": -2.13}, "energy_per_area_in_rev-vdW-DF2_eV_per_nm²": -10.0, "tilt_of_each_tail_degrees": [49], "thickness_Å": 13.0, "gauche_bonds_within_the_cell's_tails": 0, "each_molecule's_bonds_to_the_face_Å": ["O–Mg 2.04, O–Mg 2.12"], "packings_relaxed_with_the_potential": 239, "DFT's_other_packings_above_it_eV_per_molecule": [0.04, 0.05]}, {"molecules_per_nm²": 3.25, "area_per_molecule_Å²": 30.8, "molecules_in_the_cell": 2, "k_points": "2×3", "energy_of_the_equation_per_molecule_eV": {"rev-vdW-DF2": -2.89, "r²SCAN+rVV10": -3.16, "optB88-vdW": -3.44, "BEEF-vdW": -2.55}, "energy_per_area_in_rev-vdW-DF2_eV_per_nm²": -9.4, "tilt_of_each_tail_degrees": [52, 56], "thickness_Å": 12.1, "gauche_bonds_within_the_cell's_tails": 0, "each_molecule's_bonds_to_the_face_Å": ["O–Mg 2.06, O–Mg 2.09", "O–Mg 2.06, O–Mg 2.07"], "packings_relaxed_with_the_potential": 457, "DFT's_other_packings_above_it_eV_per_molecule": [0.05, 0.07]}], "between_the_densities": {"molecules_per_nm²_with_the_lowest_energy_per_molecule": {"rev-vdW-DF2": 4.55, "r²SCAN+rVV10": 4.55, "optB88-vdW": 4.55, "BEEF-vdW": 3.25}, "one_density_is_within_0.05_eV_of_the_lowest_in_every_method": false, "energy_of_each_added_molecule_eV": {"from 3.25 to 3.79 per nm²": {"rev-vdW-DF2": -1.1, "r²SCAN+rVV10": -1.5, "optB88-vdW": -1.8, "BEEF-vdW": 0.4}, "from 3.79 to 4.55 per nm²": {"rev-vdW-DF2": -4.2, "r²SCAN+rVV10": -4.6, "optB88-vdW": -4.9, "BEEF-vdW": -3.5}}, "note": "An added molecule's energy is a small difference between two layers, which magnifies their errors several times."}, "structure_of_one_layer": {"molecules_per_nm²": 4.55, "cell_Å": [[-5.933, 2.966, 0.0], [-2.966, -5.933, 0.0], [0.0, 0.0, 42.0]], "atoms_Å": ["Mg -5.95 -0.01 1.04 held", "O -4.47 -1.49 1.00 held", "Mg -4.50 -1.48 3.16", "O -5.98 -0.02 3.14", "Mg -5.89 0.06 5.49", "O -4.51 -1.48 5.20", "Mg -0.02 -0.01 1.04 held", "O -4.47 1.48 1.00 held", "Mg -4.47 1.47 3.16", "O 0.00 0.03 3.18", "Mg -0.01 -0.17 5.34", "O -4.41 1.46 5.21", "Mg -2.98 -0.01 1.04 held", "O -1.50 -1.49 1.00 held", "Mg -1.49 -1.50 3.14", "O -2.97 0.01 3.12", "Mg -3.05 -0.06 5.22", "O -1.53 -1.47 5.16", "Mg -5.95 -2.97 1.04 held", "O -4.47 -4.46 1.00 held", "Mg -4.46 -4.46 3.11", "O -5.96 -2.97 3.18", "Mg -5.95 -2.98 5.40", "O -4.47 -4.54 5.34", "Mg -2.98 -2.97 1.04 held", "O -7.43 -1.49 1.00 held", "Mg -7.43 -1.48 3.10", "O -2.99 -3.01 3.18", "Mg -2.97 -2.81 5.32", "O -7.46 -1.48 5.50", "O -4.21 -1.25 8.44", "S -4.39 -2.65 8.13", "O -3.28 -3.22 7.29", "O -5.69 -2.97 7.45", "C -4.38 -3.62 9.61", "C -3.04 -3.65 10.33", "C -3.15 -4.54 11.58", "C -1.83 -4.73 12.33", "C -1.98 -5.65 13.54", "C -0.68 -5.89 14.30", "C -0.86 -6.82 15.50", "C 0.43 -7.09 16.27", "C 0.24 -8.00 17.48", "C 1.52 -8.27 18.27", "C 1.30 -9.19 19.48", "C 2.58 -9.44 20.27", "H -5.18 -3.19 10.24", "H -4.69 -4.64 9.31", "H -2.72 -2.63 10.60", "H -2.27 -4.05 9.64", "H -3.55 -5.53 11.28", "H -3.90 -4.11 12.27", "H -1.07 -5.14 11.64", "H -1.44 -3.75 12.65", "H -2.40 -6.62 13.20", "H -2.74 -5.23 14.23", "H -0.27 -4.92 14.65", "H 0.07 -6.32 13.62", "H -1.28 -7.79 15.16", "H -1.61 -6.39 16.19", "H 1.18 -7.53 15.59", "H 0.87 -6.13 16.61", "H -0.19 -8.97 17.14", "H -0.52 -7.56 18.15", "H 2.28 -8.71 17.60", "H 1.94 -7.31 18.62", "H 0.54 -8.75 20.14", "H 0.88 -10.15 19.13", "H 3.00 -8.50 20.67", "H 2.41 -10.12 21.12", "H 3.36 -9.90 19.64", "O -1.47 -1.06 9.08", "S -0.29 -1.30 8.27", "O 0.01 -0.14 7.37", "O -0.34 -2.56 7.49", "C 1.09 -1.44 9.38", "C 0.78 -2.35 10.58", "C 2.05 -2.64 11.37", "C 1.84 -3.59 12.55", "C 3.13 -3.85 13.32", "C 2.97 -4.78 14.52", "C 4.27 -5.02 15.29", "C 4.11 -5.95 16.50", "C 5.41 -6.18 17.26", "C 5.25 -7.08 18.48", "C 6.57 -7.34 19.21", "C 6.42 -8.22 20.45", "H 1.92 -1.84 8.78", "H 1.33 -0.41 9.69", "H 0.35 -3.29 10.21", "H 0.02 -1.87 11.22", "H 2.48 -1.70 11.74", "H 2.80 -3.09 10.69", "H 1.08 -3.17 13.24", "H 1.42 -4.55 12.19", "H 3.56 -2.89 13.66", "H 3.89 -4.28 12.63", "H 2.56 -5.75 14.19", "H 2.21 -4.36 15.21", "H 4.68 -4.05 15.63", "H 5.03 -5.44 14.60", "H 3.35 -5.52 17.18", "H 3.69 -6.92 16.16", "H 5.84 -5.21 17.57", "H 6.16 -6.63 16.57", "H 4.53 -6.62 19.19", "H 4.80 -8.05 18.18", "H 7.29 -7.81 18.51", "H 7.02 -6.37 19.50", "H 5.98 -9.20 20.20", "H 7.39 -8.41 20.94", "H 5.76 -7.74 21.20", "H -4.26 -4.42 6.31", "H -7.55 -1.49 6.49"]}, "run_times": ["rev-vdW-DF2 relaxation of a molecule in VASP, with the learned potential PET-MAD-S choosing the steps, 3 runs (42 atoms): 428 to 532 s each on 32 vCPUs (AMD EPYC, Intel Xeon).", "single points of a molecule in VASP, in rev-vdW-DF2, optB88-vdW, BEEF-vdW (42 atoms): 502 s on 32 vCPUs (AMD EPYC).", "single points of a molecule in VASP, in r²SCAN+rVV10 (42 atoms): 347 s on 32 vCPUs (AMD EPYC).", "search over packings with the learned potential PET-MAD-S and D3, 12 runs (54 to 126 atoms): 408 to 932 s each on 32 vCPUs (AMD EPYC, Intel Xeon).", "rev-vdW-DF2 relaxation in VASP, with the learned potential PET-MAD-S choosing the steps, 9 runs (60 to 126 atoms): 258 to 1,190 s each on 32 vCPUs (AMD EPYC, Intel Xeon).", "rev-vdW-DF2 relaxation in VASP, with the learned potential PET-MAD-S choosing the steps, 7 runs (18 to 42 atoms): 169 to 491 s each on 16 vCPUs (AMD EPYC, Intel Xeon).", "single points in VASP, in rev-vdW-DF2, optB88-vdW, BEEF-vdW, 3 runs (60 to 126 atoms): 265 to 486 s each on 32 vCPUs (AMD EPYC).", "single points in VASP, in r²SCAN+rVV10, 6 runs (18 to 126 atoms): 254 to 700 s each on 32 vCPUs (AMD EPYC, Intel Xeon).", "single points in VASP, in rev-vdW-DF2, with spin, 3 runs (60 to 126 atoms): 182 to 506 s each on 32 vCPUs (Intel Xeon).", "single points in VASP, in rev-vdW-DF2, optB88-vdW, BEEF-vdW, 3 runs (18 to 42 atoms): 394 to 588 s each on 16 vCPUs (AMD EPYC).", "search over packings with the learned potential PET-MAD-S and D3, 6 runs (30 to 60 atoms): 103 to 278 s each on 16 vCPUs (AMD EPYC, Intel Xeon)."]}